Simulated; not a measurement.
{"formula": "Y2GeO4(CO3)", "space_group": "P-1", "property": "lattice thermal conductivity", "of": {"temperature_K": 300}, "method": {"name": "the phonons' Boltzmann equation with three-phonon, four-phonon and isotope scattering, and wave-like tunnelling between branches, on forces from r²SCAN", "program": "The DFT code, phono3py 4.13 and FourPhonon 1.3, with our own scripts for the force constants", "known_error": "In our test of r²SCAN near 300 K on 44 crystals that are bonded in three dimensions, it lay typically 13% above single crystals' measured values and 50% above polycrystals', and one in ten was off by a factor of 2."}, "notes": ["The crystal is taken as perfectly ordered, and any mixing of its elements on one kind of site, as in a solid solution, would usually lower the conductivity, and greatly if their masses differ widely.", "The conductivity is a mean over directions, for the perfect lattice as it is at 0 K, whether or not that survives to this temperature.", "The force constants were fitted to the forces in 142 randomly displaced supercells, with Born charges found by perturbation theory with r²SCAN.", "The strongest bonds set the cubic forces' share, which says little of a loosely held atom.", "The carriers' medians are weighted by the heat that each mode carries, and that of the free path needn't be the product of the other two. These medians follow whichever modes still carry the heat, so more scattering can raise them.", "Branches are counted from the lowest at each wavevector.", "The phonons' mesh has 343 wavevectors, and a listed mode's share of the heat is that of all its equivalent wavevectors together. The modes nearest Γ also stand for the longer waves that the mesh misses, so their shares, and those of the lowest frequencies, depend on the mesh.", "Tunnelling between branches is in the conductivity, and is left out of the shares of the heat and of the medians.", "An element's sites are numbered in the order in which the structure lists them.", "Wavevectors q are in the reciprocal axes of the conventional cell.", "The remaining notes are on the crystal's structure and ground state.", "The gap in r²SCAN is typically 20 to 30% too narrow, by our tests."], "values": {"conductivity_W_per_m_K": 3.5, "conductivity_by_axis_W_per_m_K": {"a": 3.9, "b": 3.3, "c": 3.3}, "principal_conductivities_W_per_m_K": [3.2, 3.4, 4.1], "isotopically_pure_conductivity_W_per_m_K": 3.6, "conductivity_in_100_nm_grains_W_per_m_K": 2.7, "conductivity_by_axis_within_one_100_nm_grain_W_per_m_K": {"a": 3.0, "b": 2.6, "c": 2.6}, "frequency_below_which_heat_is_carried_in_100_nm_grains_cm-1": {"50%": 76, "90%": 228}, "percent_of_heat_by_the_lowest_three_branches_in_100_nm_grains": 62, "lattice_thermal_diffusivity_mm2_per_s": 1.5, "isochoric_heat_capacity_MJ_per_m3_K": 2.4, "heat_carriers": {"median_free_path_nm": 20, "median_speed_km_per_s": 3.2, "median_lifetime_ps": 6.2, "percent_of_heat_capacity_that_carries_half_the_heat": 0.76}, "frequency_below_which_heat_is_carried_cm-1": {"50%": 64, "90%": 192}, "percent_of_heat_by_frequency_cm-1": {"0 to 50": 32, "50 to 100": 40, "100 to 150": 12, "150 to 200": 6, "200 to 250": 3, "250 to 300": 2, "over 300": 4}, "percent_of_heat_by_branch": {"1": 28, "2": 25, "3": 17, "4": 3, "5": 4, "6": 2, "7 to 66": 20}, "modes_that_carry_the_most_heat": [{"branch": 1, "at": "q = (1/7, 0, 0)", "equivalent_wavevectors": 2, "frequency_cm-1": 27, "speed_km_per_s": 3.2, "lifetime_ps": 59, "percent_of_heat": 3.4}, {"branch": 2, "at": "q = (0, 1/7, 0)", "equivalent_wavevectors": 2, "frequency_cm-1": 24, "speed_km_per_s": 3.6, "lifetime_ps": 42, "percent_of_heat": 2.8}, {"branch": 3, "at": "q = (1/7, 0, −1/7)", "equivalent_wavevectors": 2, "frequency_cm-1": 56, "speed_km_per_s": 6.1, "lifetime_ps": 12, "percent_of_heat": 2.5}, {"branch": 1, "at": "q = (1/7, 0, −1/7)", "equivalent_wavevectors": 2, "frequency_cm-1": 24, "speed_km_per_s": 3.0, "lifetime_ps": 41, "percent_of_heat": 2.1}, {"branch": 1, "at": "q = (0, 1/7, 0)", "equivalent_wavevectors": 2, "frequency_cm-1": 20, "speed_km_per_s": 3.0, "lifetime_ps": 45, "percent_of_heat": 2.0}, {"branch": 2, "at": "q = (0, 0, 1/7)", "equivalent_wavevectors": 2, "frequency_cm-1": 31, "speed_km_per_s": 3.8, "lifetime_ps": 24, "percent_of_heat": 1.9}, {"branch": 3, "at": "q = (1/7, 0, 0)", "equivalent_wavevectors": 2, "frequency_cm-1": 56, "speed_km_per_s": 6.4, "lifetime_ps": 8.3, "percent_of_heat": 1.9}, {"branch": 1, "at": "q = (0, 1/7, −1/7)", "equivalent_wavevectors": 2, "frequency_cm-1": 33, "speed_km_per_s": 3.4, "lifetime_ps": 32, "percent_of_heat": 1.8}], "heat_capacity_weighted_anharmonic_linewidth_percent_of_frequency": 2.0, "cubic_forces_at_classical_thermal_displacements_percent_of_harmonic": 13, "four_phonon_percent_of_heat_carrying_phonons_scattering": 9, "tunnelling_percent_of_conductivity": 12}, "structure": {"cell": {"a": 6.566, "b": 6.703, "c": 6.729, "alpha": 96.78, "beta": 116, "gamma": 92.9}, "sites": [["Y", "2i", 0.2474, 0.3273, 0.3186], ["Y", "2i", 0.2508, 0.0862, 0.8001], ["Ge", "2i", 0.2368, 0.8376, 0.2547], ["C", "2i", 0.3041, 0.5878, 0.7693], ["O", "2i", 0.039, 0.2477, 0.9514], ["O", "2i", 0.1578, 0.712, 0.7543], ["O", "2i", 0.163, 0.0242, 0.4166], ["O", "2i", 0.234, 0.402, 0.669], ["O", "2i", 0.3744, 0.6569, 0.4118], ["O", "2i", 0.3974, 0.9769, 0.1586], ["O", "2i", 0.4821, 0.354, 0.1228]], "relaxed_in": "r²SCAN", "starting_structure": "a guess, made by putting other elements into another crystal's structure, and relaxing or resizing it with learned potentials"}, "ground_state": {"method": "r²SCAN", "program": "dft", "energy_above_hull_meV_per_atom": 0, "magnetic_order": "none"}, "notes_on_the_results": {"notes": ["The direction of the lowest principal value lies 18° from b.", "The conductivity would be 10% higher without four-phonon scattering, and unchanged in the relaxation-time approximation.", "Our own correction for the longest sound waves, which phono3py's mesh samples poorly, gives 14% of the conductivity.", "The grains' walls are taken to scatter every phonon. The conductivity in grains includes 0.43 W/(m K) of tunnelling, which was calculated again with the walls' scattering added to the modes' widths. The values by axis within one grain include tunnelling.", "Tunnelling isn't calculated again for the mean values without four-phonon scattering and with one isotope of each element, but is held at 0.43 W/(m K).", "By the fitted force constants, the lowest optical mode at Γ is 80 cm⁻¹, with 64% of its kinetic energy on Y (57% on Y1), 20% on O and 15% on Ge; and the lowest mode of the waves that double the cell, at q = (0, 0, 1/2), is 50 cm⁻¹, with 55% of its kinetic energy on Y (50% on Y1), 28% on O and 13% on Ge. A mode can be low because its atoms are heavy, so these shares needn't show which atom is held most loosely.", "A separate calculation of its harmonic spectrum, by frozen waves, found no imaginary mode at its own wavevectors."]}, "run_times": {"this_property": ["Drawing of randomly displaced supercells: 4 s on 4 vCPUs (AMD EPYC).", "r²SCAN single point, 118 runs: from 5 s (110 atoms, 2 k-points) to 20 s (110 atoms, 2×2×2 k-mesh) on 16 vCPUs (AMD EPYC), summing to 22 min.", "r²SCAN single point, 28 runs (66 atoms, 4 k-points): 11 to 22 s each on 4 vCPUs (AMD EPYC), summing to 8.0 min.", "r²SCAN DFPT permittivity and Born charges with their ground state (22 atoms, 48 k-points, further k-points of its own for the field's response): 13 s on 16 vCPUs (AMD EPYC).", "phono3py and FourPhonon, phonon Boltzmann transport with three-phonon scattering and randomly sampled four-phonon processes, after a fit of force constants to given forces (22 atoms, 343 three-phonon q-points): 19 min on 16 vCPUs (Intel Xeon).", "Together these used 11 vCPU-hours."]}}